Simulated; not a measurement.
{"film": "amorphous In–Si oxide (In:Si = 5:1)", "defect": "one H in an oxygen vacancy", "series": "Single H atoms in oxygen vacancies in amorphous In–Si oxide (In:Si = 5:1), from site to site", "method": "Plane-wave PAW DFT in our DFT code, at the one k-point (¼, ¼, ¼) and at the film's own fixed lattice. r²SCAN found the structures, with the middle of a smooth cutoff at 330 eV in the searches and then at 540 eV. HSE06, DD-PBE0 and HISS are single points at those structures, at 510 eV. DD-PBE0 has 1/ε∞ = 0.274 of exact exchange, by the film's calculated ε∞, and HISS is a double range-separated hybrid. An even number of electrons was relaxed without spin, and then tested for a lower magnetic state in r²SCAN, but in the hybrids only at saddles with a narrow gap. \"HSE06, relaxed\" is no single point, but has each structure converged again in HSE06. At each charge DFT relaxed starting structures about the site, and for a full shell that stayed there a learned potential proposed more. The lowest form at the site was taken, which needn't be the lowest in the cell. Where hops were searched, it then settled, step by step, into any lower minimum that it reaches with its electrons kept, either over less than 0.2 eV or, if that minimum is no hop away, by a way no higher than its lowest hop. Values are for the settled form unless they say otherwise. Only forms with the H on metal were searched, and a hydroxyl beside trapped electrons may lie lower, as one did by 1.1 eV in r²SCAN in a cell of amorphous SnO₂. Further electrons count as the defect's if a metal within 4.2 Å of the H has a good share of them, so their trap may be a new bond beside it. Some starts at −1 moved metals, an O or the H by 1 to 3 Å to make room for one, and how fast such a form arises is unknown. The learned potential followed up only the first round of those starts, and only where that gave a new or lower form. A hop moves an O or H by over 1.5 Å to another site, or changes what an H is bonded to. It keeps any trapped electrons at every minimum and saddle on its way, and in r²SCAN has a barrier back of at least 0.15 eV. Its barrier is r²SCAN's highest saddle over the start, with no zero-point energy or correction for images. Where it has several, those within 0.1 eV of that one were tested too, and some lower ones, as where its prefactor is large. Its rate adds the waiting time over any of them that lengthens the wait by a quarter or more in some method. An untested one may still be the slowest. A rate is along that one way, and counts no time in any minimum but the start. A hop's end may fall further. A single hop may be undone, so these aren't the activation energies of diffusion. Climbing-image nudged elastic bands (NEBs) ran towards the likeliest neighbouring minima. A saddle was sought at each hump, and any that converged was relaxed down both sides, until saddles, or NEBs with no hump, joined the two ends, or a few rounds had run. The lowest hops found are given, with each sort of end in turn. Rates are from harmonic transition-state theory with quantum modes and no thermal expansion, times Skodje and Truhlar's tunnelling factor for a parabolic barrier. A prefactor is one saddle's rate divided by exp(−barrier/kT), so it includes the zero-point energy, which the barrier leaves out. Every method's rate has r²SCAN's prefactor, in which any other mode within 15 cm⁻¹ of zero counts as 15. The modes are the whole cell's, at the lower cutoff. Structures and charges are r²SCAN's. A metal counts as bonded to O and to H within 2.65 and 2.45 Å for In and 2.15 and 1.95 Å for Si. A bond to O is broken or made if it passes that by 0.15 Å on both sides. Coordinates are in Å from the O, the vacant site, the H or the middle of two H.", "film's_making": "The film is modelled by 6 cubic and periodic cells of 155 atoms, with no surface and no hydrogen of their own. They're fully oxidised (In at +3, Si at +4), so no cation dopes them, and they have no carriers. A learned potential cooled each from a melt, at 30 K/ps from 1,900 to 700 K, at no pressure. Its cations began mixed at random, and cells so small can't show whether they would separate. r²SCAN relaxed the cells to zero pressure, though a cube keeps a shear stress, mostly of 1 to 2 GPa, and aged them: it put a vacancy (neutral, and +2) or a proton at each O, or a hydride beside each metal atom, relaxed, undid that and relaxed again, and kept forms that were over 0.04 eV lower with no O–O or metal–metal bond. A wider search can still find lower ones. A sputtered or ALD film isn't made so, and its structure may differ.", "known_errors": "A random sample of defects was repeated, across some tens of amorphous oxides of In or Sn with various other cations. At the same structures, 55 r²SCAN barriers differed in VASP by 0.04 eV (root mean square; 5% of their mean). Against the RPA at the same structures, 227 barriers differed by 14% of their mean in r²SCAN, 8% in HSE06, 7% in DD-PBE0 and 18% in HISS (root mean squares). On average r²SCAN's were 7% lower, and HISS's 7% higher. The following tests are of the same methods in amorphous In–Ga–Zn oxides, and not in this film. At 34 sites r²SCAN's search was repeated with twice the effort and another seed. Of their 50 lowest barriers, 37 stayed within 0.05 eV. The rest moved by a median of 24%, and three several-fold, mostly as the defect began in another form. At the full cutoff and with opposite finite differences, 12 hops' r²SCAN prefactors moved by 0.08 of a decade (root mean square; 20%), but the harmonic approximation itself wasn't tested. Converged again in cells eight times as large, in r²SCAN at the lower cutoff, 61 barriers moved by 0.10 eV (root mean square; 12% of their mean), and most where the defect rearranges the film widely. Nine more had saddles whose filled level lay over r²SCAN's conduction edge or within 0.3 eV of it, and at least four of those ionised. Even with their electrons kept at the defect, the nine fell by 25% on average (17% in HSE06 at those structures), and two by over 75%.", "lab_check": "Nothing that this method gives for defects in this film has been checked against measurements. Against six measured amorphous oxides with Sn or Mg, HSE06's gaps were on average 31% too narrow, and HISS's and DD-PBE0's 12 and 15% off (root mean squares). What follows is of the same method in oxides of In, Ga and Zn alone. We found no measured barrier or rate that is known to be this defect's, so these values are unchecked. Models of films' anneals and transistors' drift that were built on like calculations have missed their tests against measurements.", "cell": {"atoms": "In50 Si10 O95", "side_Å": 12.66, "film's_density_g/cm³": 6.14}, "site": "cell 4, site 118 (In4), an O that was chosen at random, apart from its cell's others", "charges": [{"charge": "+1", "start": {"vacant_O_site_in_the_perfect_film": {"its_metals_(and_how_many_O_each_has)": "In at 2.09 Å (5 O), In at 2.19 Å (6 O), In at 2.20 Å (6 O), In at 2.62 Å (6 O)", "Bader_charge_e": -1.3, "electron's_potential_energy_over_the_mean_at_O_eV": 0.33}, "hydrogen_is": "H on metal", "hydrogen": [{"nearest_O_Å": 2.613, "its_metals": "In at 1.77 Å (3 O)", "Bader_charge_e": -0.43}]}, "search": "36 relaxations at neighbouring places, 26 NEBs and 29 saddles", "hops": [{"hop": "from H on metal to a hydroxyl", "saddles_on_the_way": 1, "H_moves_Å": [2.29], "film's_change": {"furthest_move": "In by 0.28 Å", "bonds_made": "1 In–O"}, "saddle": {"its_unstable_mode_moves_most": "H", "hydrogen": [{"nearest_O_Å": 1.585, "its_metals": "In at 1.80 Å (3 O), In at 2.34 Å (6 O)", "Bader_charge_e": -0.07}], "atoms_within_3.5_Å_of_the_moving_H_xyz": "H 0.00 0.00 0.00; O 0.05 -0.52 -1.50; In 1.15 0.85 1.10; In -2.02 0.07 -1.18; O 2.53 -0.35 0.05; O 0.45 -2.88 0.35; O -2.57 -1.44 0.49; In 2.18 -0.26 -2.08; O -1.42 1.97 -1.97; In -0.21 -2.60 -1.73; O -2.88 1.30 0.37; O 1.16 2.97 1.17; In -2.81 0.06 2.07", "imaginary_wavenumber_cm⁻¹": 966}, "end": {"hydrogen_is": "a hydroxyl", "hydrogen": [{"nearest_O_Å": 0.976, "next_O_Å": 2.13, "between_those_O_Å": 2.82, "nearest_O's_metals": "In at 2.21 Å (6 O), In at 2.27 Å (6 O), In at 2.35 Å (6 O)", "Bader_charge_e": 0.57}], "trapped_electrons": {"of_the_highest_filled_level": "In with 3 O has 29% (and gains 0.91 e)"}}, "end_over_the_start_eV": {"r²SCAN": -0.54, "HSE06": -0.49, "DD-PBE0": -0.45, "HISS": -0.22, "HSE06, relaxed": -0.51}, "barrier_eV": {"r²SCAN": 0.8, "HSE06": 0.9, "DD-PBE0": 0.94, "HISS": 1.12, "HSE06, relaxed": 0.91}, "barrier's_range_across_methods": {"eV": 0.32, "percent_of_their_mean": 34}, "zero-point_change_eV": -0.05, "rates": {"100 °C": {"prefactor_THz": 37.0, "log10_of_the_rate_per_second": {"r²SCAN": 2.8, "HSE06": 1.4, "DD-PBE0": 0.9, "HISS": -1.6, "HSE06, relaxed": 1.3}, "range_in_decades": 4.3, "H's_rate_over_D's": 2.3}, "250 °C": {"prefactor_THz": 20.0, "log10_of_the_rate_per_second": {"r²SCAN": 5.6, "HSE06": 4.6, "DD-PBE0": 4.2, "HISS": 2.5, "HSE06, relaxed": 4.5}, "range_in_decades": 3.1, "H's_rate_over_D's": 1.8}, "400 °C": {"prefactor_THz": 16.0, "log10_of_the_rate_per_second": {"r²SCAN": 7.2, "HSE06": 6.5, "DD-PBE0": 6.2, "HISS": 4.8, "HSE06, relaxed": 6.4}, "range_in_decades": 2.4, "H's_rate_over_D's": 1.6}}}, {"hop": "from H on metal to a hydroxyl", "saddles_on_the_way": 1, "H_moves_Å": [2.65], "film's_change": {"furthest_move": "In by 0.82 Å", "move_over_0.5_Å": "1 In", "bonds_broken": "1 In–O", "bonds_made": "2 In–O"}, "saddle": {"its_unstable_mode_moves_most": "H", "hydrogen": [{"nearest_O_Å": 1.467, "its_metals": "In at 1.98 Å (3 O), In at 2.30 Å (5 O), In at 2.40 Å (6 O)", "Bader_charge_e": -0.03}], "atoms_within_3.5_Å_of_the_moving_H_xyz": "H 0.00 0.00 0.00; O -1.43 0.18 -0.30; In 1.95 -0.24 0.28; In 0.06 1.76 1.48; In -0.86 -1.12 -1.94; In -1.91 -1.03 1.39; O -0.81 0.29 2.60; O -0.34 0.84 -2.67; O -0.27 2.90 -0.17; O -1.53 -2.54 -0.18; O 2.26 1.88 0.45; O 1.13 -1.68 -2.33; O -0.39 -2.45 2.42", "imaginary_wavenumber_cm⁻¹": 1107}, "end": {"hydrogen_is": "a hydroxyl", "hydrogen": [{"nearest_O_Å": 0.992, "next_O_Å": 1.77, "between_those_O_Å": 2.76, "nearest_O's_metals": "In at 2.20 Å (5 O), In at 2.25 Å (5 O), In at 2.33 Å (6 O)", "Bader_charge_e": 0.6}], "trapped_electrons": {"of_the_highest_filled_level": "In with 3 O has 32% (and gains 0.95 e)"}}, "end_over_the_start_eV": {"r²SCAN": -0.57, "HSE06": -0.62, "DD-PBE0": -0.58, "HISS": -0.37, "HSE06, relaxed": -0.62}, "barrier_eV": {"r²SCAN": 0.87, "HSE06": 0.99, "DD-PBE0": 1.05, "HISS": 1.3, "HSE06, relaxed": 1.01}, "barrier's_range_across_methods": {"eV": 0.43, "percent_of_their_mean": 41}, "zero-point_change_eV": -0.09, "rates": {"100 °C": {"prefactor_THz": 350.0, "log10_of_the_rate_per_second": {"r²SCAN": 2.8, "HSE06": 1.1, "DD-PBE0": 0.4, "HISS": -3.0, "HSE06, relaxed": 0.9}, "range_in_decades": 5.8, "H's_rate_over_D's": 2.8}, "250 °C": {"prefactor_THz": 140.0, "log10_of_the_rate_per_second": {"r²SCAN": 5.8, "HSE06": 4.6, "DD-PBE0": 4.0, "HISS": 1.6, "HSE06, relaxed": 4.4}, "range_in_decades": 4.1, "H's_rate_over_D's": 1.9}, "400 °C": {"prefactor_THz": 95.0, "log10_of_the_rate_per_second": {"r²SCAN": 7.5, "HSE06": 6.5, "DD-PBE0": 6.1, "HISS": 4.3, "HSE06, relaxed": 6.4}, "range_in_decades": 3.2, "H's_rate_over_D's": 1.7}}}, {"hop": "H moves among the metals", "saddles_on_the_way": 3, "at_the_highest": "a rearrangement on the way", "H_moves_Å": [4.09], "film's_change": {"furthest_move": "In by 0.63 Å", "move_over_0.5_Å": "1 In"}, "saddle": {"its_unstable_mode_moves_most": "In", "hydrogen": [{"nearest_O_Å": 2.185, "its_metals": "In at 1.80 Å (2 O), In at 1.84 Å (5 O)", "Bader_charge_e": -0.39}], "atoms_within_3.5_Å_of_the_moving_H_xyz": "H 0.00 0.00 0.00; In -0.98 -0.77 -1.30; In 0.65 1.71 -0.26; O -1.08 -1.29 1.40; O 1.99 0.35 -1.28; O -0.20 1.83 1.81; O -2.37 0.61 -1.25; In 0.97 -2.05 1.84; O 2.25 1.56 1.24; O 0.94 -0.11 2.96; O 0.06 2.17 -2.27; O -0.26 -2.54 -1.84; Si 1.27 1.43 2.53; O 1.62 -2.79 -0.07; In -1.26 0.14 2.99; In 2.10 -1.80 -1.87; In 3.47 0.22 0.26", "imaginary_wavenumber_cm⁻¹": 96}, "end": {"hydrogen_is": "H on metal", "hydrogen": [{"nearest_O_Å": 2.235, "its_metals": "In at 1.82 Å (3 O), In at 2.01 Å (6 O)", "Bader_charge_e": -0.45}]}, "end_over_the_start_eV": {"r²SCAN": 1.7, "HSE06": 1.66, "DD-PBE0": 1.67, "HISS": 1.74, "HSE06, relaxed": 1.67}, "barrier_eV": {"r²SCAN": 2.18, "HSE06": 2.16, "DD-PBE0": 2.18, "HISS": 2.29, "HSE06, relaxed": 2.16}, "barrier's_range_across_methods": {"eV": 0.13, "percent_of_their_mean": 6}, "zero-point_change_eV": 0.01, "rates": {"100 °C": {"prefactor_THz": 23.0, "log10_of_the_rate_per_second": {"r²SCAN": -16.1, "HSE06": -15.8, "DD-PBE0": -16.1, "HISS": -17.5, "HSE06, relaxed": -15.9}, "range_in_decades": 1.7, "H's_rate_over_D's": 0.8}, "250 °C": {"prefactor_THz": 29.0, "log10_of_the_rate_per_second": {"r²SCAN": -7.5, "HSE06": -7.3, "DD-PBE0": -7.6, "HISS": -8.6, "HSE06, relaxed": -7.4}, "range_in_decades": 1.2, "H's_rate_over_D's": 0.9}, "400 °C": {"prefactor_THz": 32.0, "log10_of_the_rate_per_second": {"r²SCAN": -2.8, "HSE06": -2.7, "DD-PBE0": -2.8, "HISS": -3.6, "HSE06, relaxed": -2.7}, "range_in_decades": 0.9, "H's_rate_over_D's": 0.9}}}]}], "note_on_the_runs": "A run of rough relaxations has up to four, with the time of all and the steps of the longest.", "run_times": ["rough r²SCAN relaxations of a search, in our DFT code, 9 runs (155 atoms): 351 to 1,302 s each on 4 vCPUs (AMD EPYC, Intel Xeon).", "rough r²SCAN bands, with their saddles and descents, in our DFT code, 26 runs (155 atoms): 399 to 6,247 s each on 4 vCPUs (AMD EPYC, Intel Xeon).", "r²SCAN saddle search and single point, in our DFT code, 3 runs (155 atoms): 262 to 501 s each on 8 vCPUs (AMD EPYC, Intel Xeon).", "single points in HSE06, DD-PBE0, HISS, with the search for lower states, in our DFT code, 6 runs (155 atoms): 35 to 45 s each on one H100.", "HSE06 saddle search and single point, in our DFT code, 3 runs (155 atoms): 26 to 28 s each on one H100.", "r²SCAN relaxation and single point, in our DFT code, 3 runs (155 atoms): 167 to 639 s each on 8 vCPUs (AMD EPYC, Intel Xeon).", "HSE06 relaxation and single point, in our DFT code, 3 runs (155 atoms): 21 to 25 s each on one H100.", "the whole cell's rough r²SCAN force constants, by finite differences, in our DFT code, 4 runs (155 atoms): 133 to 238 s each on one H100."]}